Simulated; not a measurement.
{"reaction": "Sc(Me-amd)Cp2 + AlH3 → ScH(Me-amd)Cp + AlH2Cp", "what": "Exchange of ligands in the gas: Cp on Sc changes places with H on the Al of AlH3.", "abbreviations": {"Me-amd": "N,N'-dimethylacetamidinate, C4H9N2", "Cp": "cyclopentadienyl, C5H5"}, "about": "One reaction of two uncharged molecules in the gas. The first is a precursor for atomic layer or chemical vapour deposition, a fragment of one or the product of its earlier exchanges, and the other a co-reactant, etchant, by-product or radical that it may meet. Such reactions run where doses overlap, and are only analogues of those on a surface. The reaction was listed by rule, so the same pair may react faster in another way, and its molecules may never have been made. Each is taken as a monomer, though some, such as BH3 and many of Al's, dimerise. Formulas show which atoms are joined, and no multiple bonds.", "method": {"program": "PySCF 2.15.1, in Gaussian basis sets with density fitting. Elements beyond Kr have scalar-relativistic core potentials, and lighter ones no relativity.", "search": "The learned potential OrbMol-v2 searched each molecule's shapes, conformers and spins. It sought the path from random guesses with the bonds half made, and by drawing the free molecules together, and followed each saddle down on both sides. Isomers of one complex are taken to interconvert freely.", "structures": "The lowest few forms of each molecule and the lowest path's saddles were relaxed in ωB97X-D3(BJ), in def2-TZVP with def2-SVP on C and H. So were that path's intermediates, and the reactants' complex and the deepest one where the potential binds them by over 34 kJ/mol, in one whole spin. That functional also gave the harmonic vibrations (by finite differences), the dipoles, the Mayer bond orders and the Hirshfeld charges, whose free atoms are spherical, spin-restricted Hartree–Fock ones.", "energies": "Single points on those structures in def2-TZVPD, with no counterpoise correction. ωB97M-V is the main method, and each molecule has the spin that is lowest in it. Open shells are unrestricted, and so is a singlet saddle, pair's complex or molecule with a partly filled d shell, where ωB97X-D3(BJ) finds that lower. Those states were tested for stability only in that functional, from which the others start. The d⁰ molecules of Cr, Ru and Os were tested too, unless a doubt says otherwise, but are taken as open shells only where all four functionals prefer that by 8 kJ/mol or more, since exact exchange favours it. Other singlet molecules are restricted and untested. r²SCAN has no exact exchange, and usually puts barriers too low. Spin–orbit coupling is left out, but for the levels of free O, OH and halogen atoms, which are from separate first-order PBE0 runs in our DFT code.", "thermal_terms": "Ideal gases at 1 bar, of rigid rotors with unscaled harmonic vibrations, each in one conformer. The entropy of modes under about 100 cm⁻¹ is damped by Grimme's formula. All the methods share these terms.", "rates": "Transition-state theory from the free reactants over each saddle, with Eckart's tunnelling. That is in series with their meeting, as hard spheres 5 Å across, and with the products' parting, by detailed balance with such a meeting (or for a single product, with its falling apart at kT/h). They're forward rates, in the limit of high pressure, with any complex in a steady state. An error of 10 kJ/mol changes one eightfold at 300 °C. The shared entropies' error can be tenfold too, and isn't in the spread."}, "known_errors": ["Against measurements on small molecules, ωB97M-V missed three of our five marks. Its reaction enthalpies are off by 7 kJ/mol on average (8%) in 27 cases with no transition metal, which passed, and by 20 (24%) in 14 with one, which missed. Its 16 rates of abstraction are off threefold on average, which passed. Its 12 other rates are off twentyfold, and their changes between like cases by 106%, which missed. The worst are its only two of transition metals: Ti(NMe2)4 with NH3 is ten million times too slow, for no known reason, and Fe(CO)4 with H2, which changes spin, 20,000 times too fast. Its 20 activation energies are off by 7 kJ/mol (42%), which missed. In that order CCSD(T), which lacks that Ti case, is off by 6%, 16%, elevenfold, eightfold and 21%. Four more cases have no calculated rate. Nearly all the rates are of silanes and germanes, and none is of Mo, W, Ru, Rh or Ir, nor of an exchange between centres, a silylation, an addition to an oxo or a transfer of O.", "In 47 random cases with a rate, most of them small, a separate search from other random starts gave one over ten times higher in 1 (2%), by 300,000 times, and over ten times lower in 2.", "DFT refines only the potential's lowest saddle for a stage, unless that fails. "], "molecules": {"Sc(Me-amd)Cp2": {"spin": "singlet", "reacting_bonds": ["Sc–C 2.47 Å, order 0.37; summed over that group's 5 donor atoms, 1.74"], "charges_e": ["Sc +0.42"], "dipole_D": 2.59, "symmetry_number": 1}, "AlH3": {"spin": "singlet", "reacting_bonds": ["Al–H 1.59 Å, order 0.95"], "charges_e": ["Al +0.49"], "dipole_D": 0.0, "symmetry_number": 6}, "ScH(Me-amd)Cp": {"spin": "singlet", "reacting_bonds": ["Sc–H 1.84 Å, order 0.94"], "charges_e": ["Sc +0.44"], "dipole_D": 4.74, "symmetry_number": 1}, "AlH2Cp": {"spin": "singlet", "reacting_bonds": ["Al–C 2.23 Å, order 0.35; summed over that group's 5 donor atoms, 1.88"], "charges_e": ["Al +0.40"], "dipole_D": 1.88, "symmetry_number": 1}}, "reaction_enthalpy_at_298_K_kJ_mol": {"ωB97M-V": 109.5, "PW6B95-D3(BJ)": 109.6, "PBE0-D3(BJ)": 105.8, "r²SCAN-D4": 109.9, "range": "4.1 kJ/mol, 4% of their mean size", "signs": "agree"}, "of_which_zero_point_kJ_mol": 0.2, "ωB97M-V_reaction_free_energy_at_1_bar_kJ_mol": {"100 °C": 96.4, "200 °C": 92.5, "300 °C": 88.5, "400 °C": 84.4}, "paths": [{"whole_spin": "singlet", "tries": 100, "path": "The lowest found. A lower one may exist.", "stages": [{"no_barrier": "On the potential the free reactants can fall together into an intermediate with both the old and the new bonds with no barrier. ωB97X-D3(BJ) single points at 20 places on that approach, from +6 to -69 kJ/mol over those molecules in their lowest spins, show none over 4 kJ/mol, though one between two of them wouldn't show, and that functional and basis tend to bind more than ωB97M-V does."}, {"no_barrier": "On the potential the free products can fall together into an intermediate with both the old and the new bonds with no barrier. ωB97X-D3(BJ) single points at 24 places on that approach, from +7 to -180 kJ/mol over those molecules in their lowest spins, show none over 4 kJ/mol, though one between two of them wouldn't show, and that functional and basis tend to bind more than ωB97M-V does."}], "lowest_complexes_found": [{"what": "the reactants' complex", "enthalpy_over_the_free_reactants_at_298_K_kJ_mol": {"ωB97M-V": -152.3, "PW6B95-D3(BJ)": -159.7, "PBE0-D3(BJ)": -158.3, "r²SCAN-D4": -157.6, "range": "7.4 kJ/mol, 5% of their mean size", "signs": "agree"}, "entropy_at_298_K_J_mol_K": -181.7, "parting": ["Sc–C 2.46 Å, order 0.38; summed over that group's 5 donor atoms, 1.89", "Al–H 1.65 Å, order 0.53"], "forming": ["Sc–H 1.92 Å, order 0.43", "Al–C 3.56 Å, order 0.00"], "other_bonds_between_the_two": ["Sc–Al 3.17 Å, order 0.23", "N–Al 1.91 Å, order 0.74"], "charge_on_the_first_reactants_atoms_e": 0.19}, {"what": "an intermediate with both the old and the new bonds", "enthalpy_over_the_free_reactants_at_298_K_kJ_mol": {"ωB97M-V": -47.0, "PW6B95-D3(BJ)": -49.0, "PBE0-D3(BJ)": -57.0, "r²SCAN-D4": -57.2, "range": "10.2 kJ/mol, 19% of their mean size", "signs": "agree"}, "entropy_at_298_K_J_mol_K": -156.9, "parting": ["Sc–C 2.46 Å, order 0.37; summed over that group's 5 donor atoms, 0.63", "Al–H 1.64 Å, order 0.57"], "forming": ["Sc–H 1.98 Å, order 0.39", "Al–C 2.13 Å, order 0.54; summed over that group's 5 donor atoms, 0.79"], "other_bonds_between_the_two": ["Sc–Al 3.23 Å, order 0.22"], "charge_on_the_first_reactants_atoms_e": 0.2}]}], "rates": {"no_saddle": "The methods enter only by the reaction's free energy, so their agreement says nothing of the rate's error.", "°C": [100, 200, 300, 400], "log10_rate_constant_cm3_per_molecule_and_s": {"ωB97M-V": [-23.1, -19.7, -17.5, -16.0], "PW6B95-D3(BJ)": [-23.1, -19.7, -17.5, -16.0], "PBE0-D3(BJ)": [-22.5, -19.3, -17.2, -15.7], "r²SCAN-D4": [-23.1, -19.8, -17.6, -16.0], "range": [0.6, 0.5, 0.4, 0.3]}, "ωB97M-V_log10_chance_per_collision": [-13.7, -10.4, -8.3, -6.7], "ωB97M-V_limited_at_300_°C_by": "the products' parting, so this is only a ceiling, and the need to line up can make the real rate far lower"}, "doubts": ["Some of these results are doubtful; see the notes after them."], "notes_on_the_results": {"doubts": ["At 100 °C and 1 bar a complex's free energy in ωB97M-V is 85 kJ/mol under both the free reactants' and the products'. So once collisions have cooled it the pair can be held there, and the products may come far more slowly than this rate, which counts only free reactants."]}, "run_times": ["search over shapes, conformers and spins, with the learned potential OrbMol-v2, 2 runs (27 to 36 atoms): 145 to 373 s each on 16 vCPUs (AMD EPYC).", "ωB97X-D3(BJ) relaxations and vibrations, and single points in four functionals, in PySCF, 2 runs (27 to 36 atoms): 3,262 to 10,709 s each on 16 vCPUs (AMD EPYC).", "search over shapes, conformers and spins, with the learned potential OrbMol-v2, 2 runs (4 to 13 atoms): 13 to 33 s each on 4 vCPUs (Intel Xeon).", "ωB97X-D3(BJ) relaxations and vibrations, and single points in four functionals, in PySCF, 2 runs (4 to 13 atoms): 15 to 369 s each on 4 vCPUs (AMD EPYC, Intel Xeon).", "search for a reaction's path, with the learned potential OrbMol-v2 (40 atoms): 2,844 s on 16 vCPUs (AMD EPYC).", "ωB97X-D3(BJ) single points along a path, in PySCF, 2 runs (40 atoms): 1,470 to 2,592 s each on 32 vCPUs (AMD EPYC).", "ωB97X-D3(BJ) relaxation of a complex, its vibrations, and single points in four functionals, in PySCF, 2 runs (40 atoms): 5,518 to 14,442 s each on 32 vCPUs (AMD EPYC)."]}